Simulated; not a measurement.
{"material": "P4₂/mnm SnO₂(110) on Fdd2 TiP₂S₆(110)", "family": "junctions of semiconductors and insulators", "design": {"substrate": "TiP2S6", "film": "SnO2", "fit": 1}, "method": "One abrupt interface between two stoichiometric slabs in vacuum, at 0 K, with the film strained to the substrate. Indices are on the axes of each space group's standard setting. Each crystal was relaxed beforehand in r²SCAN+rVV10 in VASP. The learned potential PET-MAD ranked its faces and endings, and with D3 chose the arrangement, and but for magnetic metals and some other magnets set the film's thinning and inner displacements and each slab's far face, which DFT holds as they are. r²SCAN+rVV10 in our DFT code (PAW, 480 eV, dipole correction) relaxed up to 6 Å on each side of the interface, and the same atoms of each slab alone, for up to three pairs of endings. The values are those of the pair with the highest work of separation less the cost of its two cuts, which is the potential's less what the bare slabs gain in DFT. Band edges are those of the unstrained bulk crystals in HSE06, plus any spin–orbit shift from r²SCAN in VASP, lined up by the atoms' potentials in each slab's middle, and followed to the interface along any field there.", "check_against_measurements": {"summary": "The valence offsets were compared with published measurements on 103 pairs, whatever face was measured, and the conduction offsets on 40, many of them derived from measured gaps. They were 0.91 and 0.93 eV off (root mean square). Half of the valence offsets were within 0.38 eV, but 19 missed by over 1 eV, and the worst by 3.9 eV. Sorted afterwards, those with a face that is said to be made neutral by a partly filled plane, or with a warning of a field, did no better than predicting no change, and those with a gap of over 6 eV were about 1.2 eV off. The work and the dipole are unchecked. About a fifth of the library was added after this comparison: most of its magnets, ordered alloys and semimetals, every crystal of over 24 atoms, and those with Pr, Nd or a noble gas.", "properties": {"valence offset": {"bar": "missed, with a mean error in a change of 0.92 eV, against a bar of 0.35 and 1.76 for predicting no change", "least_change_taken_as_resolved": "0.95 eV"}, "conduction offset": {"bar": "missed, with a mean error in a change of 0.70 eV, against a bar of 0.35 and 1.42 for predicting no change", "least_change_taken_as_resolved": "0.95 eV"}}}, "known_limit": "Our DFT code often warns that a k-mesh, which is shifted off Γ, lacks the crystal's symmetry. For 107 bulk crystals with that warning, the HSE06 gaps were within 0.1 eV of VASP's. Its effect on the slabs is untested.", "warnings": ["Nothing tests how far the two crystals would react in time, or whether this interface could be grown. Other faces, endings or oxygen contents can give very different values."], "caution": "Some of these results are doubtful; see the notes after them.", "substrate": {"formula": "TiP2S6", "space_group": "Fdd2", "lattice_lengths_A": [7.633, 11.07, 21.064], "face": "(110)", "cells_in_the_ending": 1, "outer_planes_before_relaxing": "S₂, S₄ at 0.4 Å, P at 0.8 Å, P at 1.6 Å (the cut goes through a plane of PS₆, and leaves it partly filled, with S₂)", "on_the_relaxed_bare_face": "each element's outermost atom lies at a depth of 0.0 Å for S, 0.6 Å for P and 1.7 Å for Ti", "hse06_gap_eV": 2.33, "r2scan_rvv10_gap_without_spin_orbit_coupling_eV": 1.57, "spin_orbit_coupling_included": false, "bare_ionisation_energy_eV": 7.2, "bare_electron_affinity_eV": 4.87}, "film": {"formula": "SnO2", "space_group": "P4_2/mnm", "lattice_lengths_A": [4.752, 4.752, 3.205], "face": "(110)", "cells_in_the_ending": 1, "outer_planes_before_relaxing": "O, Sn₂O₂ at 1.3 Å, O at 2.6 Å", "on_the_relaxed_bare_face": "each element's outermost atom lies at a depth of 0.0 Å for O and 1.1 Å for Sn", "note": "The lattice lengths are the unstrained crystal's, and the bare levels the strained film's.", "hse06_gap_eV": 2.85, "r2scan_rvv10_gap_without_spin_orbit_coupling_eV": 1.75, "spin_orbit_coupling_included": true, "bare_ionisation_energy_eV": 8.78, "bare_electron_affinity_eV": 5.93}, "fit": "6 cells of SnO₂(110) on 1 of TiP₂S₆(110), with [001] along [1-10], in 141.6 Å² and 324 atoms; the film is strained by +4.9% and +4.5% in the plane and −1.7% along its normal", "values": {"valence_offset_eV": -1.26, "conduction_offset_eV": -0.73, "work_of_separation_J_per_m2": 0.66, "shortest_distance_across_A": 1.59, "interface_dipole_eV": 0.33, "alignment": "staggered (type II), with the lower conduction edge in SnO₂ and the higher valence edge in TiP₂S₆"}, "standard_errors": {"valence_offset_eV": 0.06, "conduction_offset_eV": 0.06, "interface_dipole_eV": 0.06}, "definitions": {"valence_offset_eV": "The film's valence edge less the substrate's.", "conduction_offset_eV": "The film's conduction edge less the substrate's.", "work_of_separation_J_per_m2": "The energy to part the interface into two relaxed slabs, with the film still strained.", "shortest_distance_across_A": "The shortest distance between an atom of the substrate and one of the film.", "interface_dipole_eV": "How far joining raises the film's levels against the substrate's, from where a common vacuum level puts them.", "standard_errors": "Rough allowances for tied endings, a field in a slab, charge in r²SCAN's bands or a semimetal's gap on the k-mesh. They aren't statistical, and leave out the method's own error."}, "search": ["the learned potential PET-MAD, with D3's dispersion, relaxed 32 placings, and has a work of separation of 0.66 J/m² for this one", "TiP₂S₆ ends, before relaxing and in one cell of its face, in S₂, S₄ at 0.4 Å, P at 0.8 Å, P at 1.6 Å (the cut goes through a plane of PS₆, and leaves it partly filled, with S₂)", "SnO₂ ends, before relaxing and in one cell of its face, in O, Sn₂O₂ at 1.3 Å, O at 2.6 Å"], "other_endings": [], "bonding": "shortest distance across 1.59 Å (O–P, the film's atom first); contacts within 1.17 times their covalent radii and 0.7 Å of both atoms' shortest: O–P 0.7 per nm² at 1.59 Å, O–Ti 0.7 per nm² at 1.75 Å, Sn–S 0.7 per nm² at 2.48 Å", "structure": {"cell_A": [[6.723, 0.0, 0.0], [0.0, 21.064, 0.0], [0.0, 0.0, 53.76]], "symbols": "S S S S S S P P Ti Ti P P S S S S S S S S S S S S P P Ti Ti P P S S S S S S S S S S S S P P Ti Ti P P S S S S S S S S S S S S P P Ti Ti P P S S S S S S S S S S S S P P Ti Ti P P S S S S S S S S S S S S P P Ti Ti P P S S S S S S O Sn Sn O O O O Sn Sn O O O O Sn Sn O O O O Sn Sn O O O O Sn Sn O O O O Sn Sn O O O O Sn Sn O O O O Sn Sn O O O O Sn Sn O O O O Sn Sn O O O O Sn Sn O O O O Sn Sn O O O O Sn Sn O O O O Sn Sn O O O O Sn Sn O O O O Sn Sn O O O O Sn Sn O O O O Sn Sn O O O O Sn Sn O O O O Sn Sn O O O O Sn Sn O O O O Sn Sn O O O O Sn Sn O O O O Sn Sn O O O O Sn Sn O O O O Sn Sn O O O O Sn Sn O O O O Sn Sn O O O O Sn Sn O O O O Sn Sn O O O O Sn Sn O O O O Sn Sn O O O O Sn Sn O O O O Sn Sn O O O O Sn Sn O O O O Sn Sn O O O", "substrate_atoms": 108, "positions_from_the_learned_potential_A": [[5.02, 15.74, 7.15], [4.81, 12.39, 7.39], [1.91, 14.22, 7.4], [1.94, 10.34, 7.81], [4.95, 8.81, 7.87], [1.49, 6.89, 7.82], [3.81, 14.36, 7.73], [1.53, 8.69, 8.85], [4.11, 10.92, 8.86], [1.37, 6.15, 10.01], [6.11, 8.8, 9.5], [4.07, 14.11, 9.95], [3.35, 4.99, 10.59], [5.97, 7.07, 10.61], [2.46, 8.29, 10.6], [5.83, 10.48, 10.54], [6.04, 14.18, 10.52], [2.82, 1.65, 10.55], [3.13, 12.36, 10.49], [0.27, 4.04, 10.38], [0.05, 20.79, 10.69], [3.13, 19.42, 10.82], [6.52, 17.45, 10.84], [3.19, 15.63, 10.96], [2.09, 3.45, 11.05], [6.37, 19.18, 11.85], [1.94, 21.04, 12.2], [5.27, 15.76, 12.12], [4.25, 19.19, 12.49], [2.03, 3.41, 13.27], [0.65, 15.52, 13.45], [4.09, 17.45, 13.49], [0.74, 19.42, 13.55], [3.87, 20.79, 13.66], [3.99, 3.62, 13.71], [0.57, 12.19, 13.72], [1.15, 1.65, 13.77], [4.45, 14.15, 13.79], [4.57, 10.26, 13.84], [0.98, 8.89, 13.95], [4.35, 6.92, 14.01], [1.07, 4.99, 14.04], [6.41, 13.94, 14.22], [4.2, 8.67, 15.01], [6.5, 10.53, 15.32], [3.14, 5.26, 15.32], [2.08, 8.67, 15.62], [6.59, 13.94, 16.41], [5.21, 4.99, 16.59], [1.93, 6.92, 16.63], [5.3, 8.89, 16.69], [1.7, 10.26, 16.8], [1.83, 14.15, 16.85], [5.13, 1.65, 16.86], [5.71, 12.19, 16.92], [2.28, 3.62, 16.93], [2.41, 20.79, 16.98], [5.53, 19.42, 17.09], [2.18, 17.45, 17.15], [5.63, 15.52, 17.18], [4.24, 3.41, 17.36], [2.03, 19.21, 18.15], [4.33, 21.06, 18.46], [0.97, 15.79, 18.46], [6.64, 19.21, 18.77], [4.42, 3.41, 19.56], [3.04, 15.52, 19.74], [6.48, 17.45, 19.77], [3.13, 19.42, 19.83], [6.26, 20.79, 19.94], [6.38, 3.62, 19.99], [2.96, 12.19, 20.0], [3.54, 1.65, 20.06], [0.12, 14.15, 20.07], [0.24, 10.26, 20.12], [3.37, 8.89, 20.23], [0.02, 6.92, 20.29], [3.46, 4.99, 20.33], [2.08, 13.94, 20.51], [6.58, 8.68, 21.3], [2.15, 10.51, 21.61], [5.5, 5.3, 21.57], [4.46, 8.68, 21.92], [2.13, 13.9, 22.83], [0.73, 4.78, 23.0], [4.32, 6.92, 22.92], [0.97, 8.85, 22.97], [4.06, 10.25, 23.1], [4.0, 14.11, 23.64], [0.44, 1.42, 22.58], [1.26, 12.1, 23.17], [4.5, 3.53, 22.85], [4.3, 20.65, 23.03], [0.68, 19.33, 23.06], [4.32, 17.33, 23.75], [1.04, 15.34, 23.72], [6.38, 3.13, 23.4], [3.89, 19.21, 24.39], [6.33, 0.04, 24.27], [3.02, 15.85, 25.1], [1.71, 19.14, 24.78], [1.36, 2.99, 26.17], [1.36, 17.51, 25.89], [4.85, 19.89, 26.05], [1.29, 20.73, 25.96], [2.8, 2.47, 25.04], [6.08, 2.42, 25.38], [1.13, 5.01, 26.36], [4.55, 12.25, 46.61], [4.55, 15.75, 45.27], [6.23, 12.24, 45.49], [6.23, 17.03, 45.49], [6.23, 14.47, 45.49], [4.55, 12.24, 44.08], [4.55, 15.76, 43.27], [4.55, 19.27, 42.05], [6.23, 15.75, 41.98], [6.23, 13.61, 42.01], [6.23, 17.9, 42.01], [4.55, 15.76, 40.76], [4.55, 19.27, 39.99], [4.55, 15.76, 38.72], [6.23, 19.27, 38.72], [6.23, 17.1, 38.72], [6.23, 14.41, 38.72], [4.55, 19.27, 37.46], [4.55, 15.76, 36.69], [4.55, 19.27, 35.42], [6.23, 15.76, 35.42], [6.23, 13.59, 35.42], [6.23, 17.92, 35.42], [4.55, 15.76, 34.16], [4.55, 19.27, 33.38], [4.54, 15.75, 32.1], [6.23, 19.28, 32.14], [6.21, 17.1, 32.02], [6.21, 14.42, 32.02], [4.56, 19.27, 30.83], [4.51, 15.76, 29.77], [4.56, 19.3, 28.81], [6.34, 15.74, 28.89], [6.17, 13.6, 28.68], [6.22, 17.93, 28.67], [3.7, 15.67, 26.73], [4.55, 5.22, 46.61], [4.55, 8.73, 45.27], [6.23, 5.22, 45.49], [6.23, 10.01, 45.49], [6.23, 7.45, 45.49], [4.55, 5.22, 44.08], [4.55, 8.73, 43.27], [4.55, 12.24, 42.05], [6.23, 8.73, 41.98], [6.23, 6.59, 42.01], [6.23, 10.88, 42.01], [4.55, 8.73, 40.76], [4.55, 12.25, 39.99], [4.55, 8.74, 38.72], [6.23, 12.25, 38.72], [6.23, 10.08, 38.72], [6.23, 7.39, 38.72], [4.55, 12.25, 37.46], [4.55, 8.74, 36.69], [4.55, 12.25, 35.42], [6.23, 8.74, 35.42], [6.23, 6.57, 35.42], [6.23, 10.9, 35.42], [4.55, 8.73, 34.16], [4.55, 12.25, 33.38], [4.55, 8.73, 32.1], [6.23, 12.21, 32.16], [6.23, 10.11, 32.13], [6.24, 7.38, 32.13], [4.54, 12.25, 30.87], [4.55, 8.78, 30.08], [4.53, 12.22, 28.89], [6.21, 8.68, 28.66], [6.17, 6.49, 28.76], [6.23, 11.01, 28.61], [4.54, 8.76, 27.54], [4.55, 19.27, 46.61], [4.55, 1.71, 45.27], [6.23, 19.26, 45.49], [6.23, 2.99, 45.49], [6.23, 0.43, 45.49], [4.55, 19.26, 44.08], [4.55, 1.71, 43.27], [4.55, 5.22, 42.05], [6.23, 1.71, 41.98], [6.23, 20.63, 42.01], [6.23, 3.85, 42.01], [4.55, 1.71, 40.76], [4.55, 5.23, 39.99], [4.55, 1.72, 38.72], [6.23, 5.23, 38.72], [6.23, 3.06, 38.72], [6.23, 0.37, 38.72], [4.55, 5.22, 37.46], [4.55, 1.72, 36.69], [4.55, 5.23, 35.42], [6.23, 1.71, 35.42], [6.23, 20.61, 35.42], [6.23, 3.88, 35.42], [4.55, 1.71, 34.16], [4.55, 5.23, 33.38], [4.55, 1.73, 32.17], [6.24, 5.24, 32.16], [6.25, 3.06, 32.09], [6.25, 0.35, 32.1], [4.55, 5.21, 30.93], [4.56, 1.63, 30.19], [4.54, 5.22, 28.96], [6.17, 1.76, 28.9], [6.28, 20.6, 28.72], [6.16, 3.87, 28.87], [4.61, 1.64, 27.64], [1.19, 12.25, 46.61], [1.19, 15.75, 45.27], [2.87, 12.24, 45.49], [2.87, 17.03, 45.49], [2.87, 14.47, 45.49], [1.19, 12.24, 44.08], [1.19, 15.76, 43.27], [1.19, 19.27, 42.05], [2.87, 15.75, 41.98], [2.87, 13.61, 42.01], [2.87, 17.9, 42.01], [1.19, 15.76, 40.76], [1.19, 19.27, 39.99], [1.19, 15.76, 38.72], [2.87, 19.27, 38.72], [2.87, 17.1, 38.72], [2.87, 14.41, 38.72], [1.19, 19.27, 37.46], [1.19, 15.76, 36.69], [1.19, 19.27, 35.42], [2.87, 15.76, 35.42], [2.87, 13.59, 35.42], [2.87, 17.92, 35.42], [1.19, 15.76, 34.16], [1.19, 19.27, 33.38], [1.21, 15.75, 32.13], [2.88, 19.28, 32.14], [2.9, 17.11, 32.08], [2.9, 14.4, 32.08], [1.2, 19.23, 30.85], [1.27, 15.77, 30.09], [1.2, 19.27, 28.83], [2.78, 15.73, 28.59], [2.86, 13.57, 28.63], [2.88, 17.96, 28.65], [1.05, 15.62, 27.52], [1.19, 5.22, 46.61], [1.19, 8.73, 45.27], [2.87, 5.22, 45.49], [2.87, 10.01, 45.49], [2.87, 7.45, 45.49], [1.19, 5.22, 44.08], [1.19, 8.73, 43.27], [1.19, 12.24, 42.05], [2.87, 8.73, 41.98], [2.87, 6.59, 42.01], [2.87, 10.88, 42.01], [1.19, 8.73, 40.76], [1.19, 12.25, 39.99], [1.19, 8.74, 38.72], [2.87, 12.25, 38.72], [2.87, 10.08, 38.72], [2.87, 7.39, 38.72], [1.19, 12.25, 37.46], [1.19, 8.74, 36.69], [1.19, 12.25, 35.42], [2.87, 8.74, 35.42], [2.87, 6.57, 35.42], [2.87, 10.9, 35.42], [1.19, 8.73, 34.16], [1.19, 12.25, 33.38], [1.19, 8.73, 32.1], [2.87, 12.21, 32.17], [2.87, 10.11, 32.13], [2.87, 7.38, 32.12], [1.19, 12.29, 30.87], [1.18, 8.76, 30.07], [1.17, 12.25, 28.87], [2.86, 8.68, 28.67], [2.91, 6.48, 28.76], [2.84, 10.99, 28.63], [1.17, 8.65, 27.54], [1.19, 19.27, 46.61], [1.19, 1.71, 45.27], [2.87, 19.26, 45.49], [2.87, 2.99, 45.49], [2.87, 0.43, 45.49], [1.19, 19.26, 44.08], [1.19, 1.71, 43.27], [1.19, 5.22, 42.05], [2.87, 1.71, 41.98], [2.87, 20.63, 42.01], [2.87, 3.85, 42.01], [1.19, 1.71, 40.76], [1.19, 5.23, 39.99], [1.19, 1.72, 38.72], [2.87, 5.23, 38.72], [2.87, 3.06, 38.72], [2.87, 0.37, 38.72], [1.19, 5.22, 37.46], [1.19, 1.72, 36.69], [1.19, 5.23, 35.42], [2.87, 1.71, 35.42], [2.87, 20.61, 35.42], [2.87, 3.88, 35.42], [1.19, 1.71, 34.16], [1.19, 5.23, 33.38], [1.2, 1.72, 32.12], [2.86, 5.25, 32.16], [2.86, 3.06, 32.1], [2.86, 0.35, 32.11], [1.19, 5.21, 30.84], [1.22, 1.67, 29.99], [1.18, 5.23, 28.82], [2.99, 1.74, 28.84], [2.85, 20.61, 28.73], [2.96, 3.85, 28.81], [1.21, 2.12, 27.5]], "relaxed_positions_A": [[5.02, 15.74, 7.15], [4.81, 12.39, 7.39], [1.91, 14.22, 7.4], [1.94, 10.34, 7.81], [4.95, 8.81, 7.87], [1.49, 6.89, 7.82], [3.81, 14.36, 7.73], [1.53, 8.69, 8.85], [4.11, 10.92, 8.86], [1.37, 6.15, 10.01], [6.11, 8.8, 9.5], [4.07, 14.11, 9.95], [3.35, 4.99, 10.59], [5.97, 7.07, 10.61], [2.46, 8.29, 10.6], [5.83, 10.48, 10.54], [6.04, 14.18, 10.52], [2.82, 1.65, 10.55], [3.13, 12.36, 10.49], [0.27, 4.04, 10.38], [0.05, 20.79, 10.69], [3.13, 19.42, 10.82], [6.52, 17.45, 10.84], [3.19, 15.63, 10.96], [2.09, 3.45, 11.05], [6.37, 19.18, 11.85], [1.94, 21.04, 12.2], [5.27, 15.76, 12.12], [4.25, 19.19, 12.49], [2.03, 3.41, 13.27], [0.65, 15.52, 13.45], [4.09, 17.45, 13.49], [0.74, 19.42, 13.55], [3.87, 20.79, 13.66], [3.99, 3.62, 13.71], [0.57, 12.19, 13.72], [1.15, 1.65, 13.77], [4.45, 14.15, 13.79], [4.57, 10.26, 13.84], [0.98, 8.89, 13.95], [4.35, 6.92, 14.01], [1.07, 4.99, 14.04], [6.41, 13.94, 14.22], [4.2, 8.67, 15.01], [6.5, 10.53, 15.32], [3.14, 5.26, 15.32], [2.08, 8.67, 15.62], [6.59, 13.94, 16.41], [5.21, 4.99, 16.59], [1.93, 6.92, 16.63], [5.3, 8.89, 16.69], [1.7, 10.26, 16.8], [1.83, 14.15, 16.85], [5.13, 1.65, 16.86], [5.71, 12.19, 16.92], [2.28, 3.62, 16.93], [2.41, 20.79, 16.98], [5.53, 19.42, 17.09], [2.18, 17.45, 17.15], [5.63, 15.52, 17.18], [4.24, 3.41, 17.36], [2.03, 19.21, 18.15], [4.33, 21.06, 18.46], [0.97, 15.79, 18.46], [6.64, 19.21, 18.77], [4.42, 3.41, 19.56], [3.04, 15.52, 19.74], [6.48, 17.45, 19.77], [3.13, 19.42, 19.83], [6.26, 20.79, 19.94], [6.38, 3.62, 19.99], [2.96, 12.19, 20.0], [3.54, 1.65, 20.06], [0.12, 14.15, 20.07], [0.24, 10.26, 20.12], [3.37, 8.89, 20.23], [0.02, 6.92, 20.29], [3.46, 4.99, 20.33], [2.08, 13.94, 20.51], [6.58, 8.68, 21.3], [2.16, 10.5, 21.6], [5.51, 5.28, 21.57], [4.46, 8.68, 21.92], [2.12, 13.91, 22.83], [0.72, 4.79, 23.04], [4.31, 6.91, 22.91], [0.97, 8.86, 22.97], [4.06, 10.25, 23.11], [3.98, 14.1, 23.68], [0.43, 1.45, 22.56], [1.26, 12.1, 23.16], [4.48, 3.56, 22.87], [4.28, 20.68, 22.96], [0.67, 19.36, 23.01], [4.31, 17.36, 23.7], [1.03, 15.36, 23.71], [6.36, 3.13, 23.42], [3.88, 19.25, 24.34], [6.3, 0.03, 24.25], [3.05, 15.87, 25.1], [1.7, 19.16, 24.74], [1.35, 2.97, 26.2], [1.4, 17.54, 25.88], [4.86, 19.93, 25.99], [1.29, 20.76, 25.9], [2.82, 2.48, 25.09], [6.08, 2.4, 25.39], [1.11, 4.99, 26.38], [4.55, 12.24, 46.63], [4.55, 15.74, 45.28], [6.23, 12.23, 45.51], [6.23, 17.02, 45.51], [6.23, 14.46, 45.51], [4.56, 12.23, 44.1], [4.55, 15.74, 43.29], [4.55, 19.25, 42.07], [6.24, 15.74, 42.0], [6.23, 13.6, 42.03], [6.23, 17.89, 42.03], [4.55, 15.74, 40.78], [4.55, 19.26, 40.01], [4.55, 15.75, 38.74], [6.24, 19.26, 38.74], [6.24, 17.09, 38.74], [6.23, 14.4, 38.74], [4.55, 19.26, 37.48], [4.55, 15.75, 36.7], [4.55, 19.26, 35.44], [6.24, 15.75, 35.44], [6.24, 13.58, 35.44], [6.23, 17.91, 35.44], [4.55, 15.74, 34.17], [4.55, 19.26, 33.4], [4.55, 15.74, 32.1], [6.24, 19.27, 32.16], [6.22, 17.09, 32.05], [6.22, 14.4, 32.05], [4.56, 19.27, 30.85], [4.52, 15.75, 29.82], [4.56, 19.28, 28.84], [6.35, 15.72, 28.89], [6.18, 13.58, 28.69], [6.22, 17.92, 28.69], [3.71, 15.68, 26.72], [4.55, 5.21, 46.63], [4.55, 8.72, 45.28], [6.23, 5.21, 45.51], [6.23, 10.0, 45.51], [6.23, 7.44, 45.51], [4.56, 5.21, 44.1], [4.55, 8.72, 43.29], [4.55, 12.23, 42.07], [6.24, 8.72, 42.0], [6.23, 6.58, 42.03], [6.23, 10.86, 42.03], [4.55, 8.72, 40.78], [4.55, 12.24, 40.01], [4.55, 8.73, 38.74], [6.24, 12.24, 38.74], [6.24, 10.07, 38.74], [6.23, 7.38, 38.74], [4.55, 12.23, 37.48], [4.55, 8.73, 36.7], [4.55, 12.24, 35.44], [6.24, 8.72, 35.44], [6.24, 6.56, 35.44], [6.23, 10.89, 35.44], [4.55, 8.72, 34.17], [4.55, 12.24, 33.4], [4.55, 8.72, 32.12], [6.23, 12.2, 32.17], [6.23, 10.09, 32.15], [6.24, 7.36, 32.15], [4.54, 12.24, 30.88], [4.55, 8.75, 30.1], [4.53, 12.2, 28.89], [6.21, 8.68, 28.68], [6.18, 6.48, 28.79], [6.22, 10.97, 28.66], [4.54, 8.71, 27.55], [4.55, 19.26, 46.63], [4.55, 1.7, 45.28], [6.23, 19.25, 45.51], [6.23, 2.98, 45.51], [6.23, 0.42, 45.51], [4.56, 19.25, 44.1], [4.55, 1.7, 43.29], [4.55, 5.21, 42.07], [6.24, 1.7, 42.0], [6.23, 20.62, 42.03], [6.23, 3.84, 42.03], [4.55, 1.7, 40.78], [4.55, 5.22, 40.01], [4.55, 1.7, 38.74], [6.24, 5.21, 38.74], [6.24, 3.05, 38.74], [6.23, 0.36, 38.74], [4.55, 5.21, 37.48], [4.55, 1.7, 36.7], [4.55, 5.22, 35.44], [6.24, 1.7, 35.44], [6.24, 20.6, 35.44], [6.23, 3.87, 35.44], [4.55, 1.7, 34.17], [4.55, 5.22, 33.4], [4.55, 1.72, 32.19], [6.24, 5.23, 32.17], [6.25, 3.05, 32.11], [6.25, 0.35, 32.12], [4.55, 5.21, 30.94], [4.55, 1.63, 30.2], [4.55, 5.2, 28.97], [6.17, 1.74, 28.92], [6.28, 20.59, 28.74], [6.17, 3.85, 28.89], [4.61, 1.63, 27.66], [1.19, 12.24, 46.63], [1.19, 15.74, 45.28], [2.87, 12.23, 45.51], [2.87, 17.02, 45.51], [2.87, 14.46, 45.51], [1.19, 12.23, 44.1], [1.19, 15.74, 43.29], [1.19, 19.25, 42.07], [2.87, 15.74, 42.0], [2.87, 13.6, 42.03], [2.87, 17.89, 42.03], [1.19, 15.74, 40.78], [1.19, 19.26, 40.01], [1.19, 15.75, 38.74], [2.87, 19.26, 38.74], [2.87, 17.09, 38.74], [2.87, 14.4, 38.74], [1.19, 19.26, 37.48], [1.19, 15.75, 36.7], [1.19, 19.26, 35.44], [2.87, 15.75, 35.44], [2.87, 13.58, 35.44], [2.87, 17.91, 35.44], [1.19, 15.74, 34.17], [1.19, 19.26, 33.4], [1.21, 15.74, 32.15], [2.88, 19.27, 32.16], [2.9, 17.1, 32.1], [2.89, 14.39, 32.09], [1.2, 19.22, 30.87], [1.25, 15.77, 30.11], [1.2, 19.25, 28.86], [2.79, 15.71, 28.63], [2.87, 13.56, 28.66], [2.89, 17.94, 28.68], [1.07, 15.62, 27.54], [1.19, 5.21, 46.63], [1.19, 8.72, 45.28], [2.87, 5.21, 45.51], [2.87, 10.0, 45.51], [2.87, 7.44, 45.51], [1.19, 5.21, 44.1], [1.19, 8.72, 43.29], [1.19, 12.23, 42.07], [2.87, 8.72, 42.0], [2.87, 6.58, 42.03], [2.87, 10.86, 42.03], [1.19, 8.72, 40.78], [1.19, 12.24, 40.01], [1.19, 8.73, 38.74], [2.87, 12.24, 38.74], [2.87, 10.07, 38.74], [2.87, 7.38, 38.74], [1.19, 12.23, 37.48], [1.19, 8.73, 36.7], [1.19, 12.24, 35.44], [2.87, 8.72, 35.44], [2.87, 6.56, 35.44], [2.87, 10.89, 35.44], [1.19, 8.72, 34.17], [1.19, 12.24, 33.4], [1.19, 8.72, 32.11], [2.87, 12.2, 32.18], [2.87, 10.09, 32.15], [2.87, 7.36, 32.15], [1.19, 12.27, 30.88], [1.19, 8.74, 30.09], [1.17, 12.22, 28.88], [2.86, 8.68, 28.68], [2.91, 6.47, 28.78], [2.85, 10.96, 28.67], [1.18, 8.63, 27.56], [1.19, 19.26, 46.63], [1.19, 1.7, 45.28], [2.87, 19.25, 45.51], [2.87, 2.98, 45.51], [2.87, 0.42, 45.51], [1.19, 19.25, 44.1], [1.19, 1.7, 43.29], [1.19, 5.21, 42.07], [2.87, 1.7, 42.0], [2.87, 20.62, 42.03], [2.87, 3.84, 42.03], [1.19, 1.7, 40.78], [1.19, 5.22, 40.01], [1.19, 1.7, 38.74], [2.87, 5.21, 38.74], [2.87, 3.05, 38.74], [2.87, 0.36, 38.74], [1.19, 5.21, 37.48], [1.19, 1.7, 36.7], [1.19, 5.22, 35.44], [2.87, 1.7, 35.44], [2.87, 20.6, 35.44], [2.87, 3.87, 35.44], [1.19, 1.7, 34.17], [1.19, 5.22, 33.4], [1.2, 1.71, 32.13], [2.86, 5.24, 32.18], [2.86, 3.06, 32.13], [2.86, 0.34, 32.13], [1.19, 5.2, 30.87], [1.22, 1.66, 30.02], [1.18, 5.22, 28.85], [2.99, 1.72, 28.85], [2.85, 20.6, 28.74], [2.95, 3.84, 28.84], [1.2, 2.11, 27.52]], "largest_force_eV_per_A": 0.039}, "notes_on_the_results": {"warnings": ["The slab of TiP₂S₆ carries a field, by which its levels are put 0.17 eV lower at the interface than in its middle. The values are less sure for that.", "Alone, the slab of TiP₂S₆ has states deep in its gap, as a face that isn't fully reconstructed does. Its bare levels, the dipole and the work may therefore be far from a real surface's, and so may the line-up where the crystals hardly bond.", "The slab of SnO₂ carries a field, by which its levels are put 0.34 eV lower at the interface than in its middle. The values are less sure for that.", "In the slab of SnO₂, the elements' potentials have shifted from the bulk's by amounts that differ by 0.26 eV, and their mean places its edges.", "The joined cell has next to no gap in r²SCAN, so the offsets depend on how the states there are filled.", "The joined cell has rearranged, moving an atom of S in TiP₂S₆ by 2.0 Å, and another search could end elsewhere.", "The crystals have begun to react or mix, and the values include that. These atoms have lost at least half of their shortest bonds to their own crystal, and are bonded to the other: 1 O of SnO₂ (from Sn to Ti).", "Alone, the slab of TiP₂S₆ has rearranged, moving an atom of Ti by 1.5 Å. Its bare levels are that slab's, and the work is measured against it."]}, "run_times": ["structure search with the learned potential PET-MAD and D3 (324 atoms): 1,335 s on 16 vCPUs (AMD EPYC).", "r²SCAN+rVV10 potentials and edges of a bulk crystal in our DFT code, 2 runs (6 to 18 atoms): 6 to 48 s each on 16 vCPUs (Intel Xeon).", "HSE06 band edges of a bulk crystal in our DFT code, 2 runs (6 to 18 atoms): 5 to 22 s each on 16 vCPUs (AMD EPYC).", "r²SCAN+rVV10 relaxation of a slab in our DFT code (324 atoms): 1,214 s on 60 vCPUs (AMD EPYC).", "r²SCAN+rVV10 single point of a slab in our DFT code (324 atoms): 474 s on 60 vCPUs (AMD EPYC).", "r²SCAN+rVV10 relaxation of a slab in our DFT code, 2 runs (108 to 216 atoms): 368 to 982 s each on 16 vCPUs (Intel Xeon).", "r²SCAN+rVV10 single point of a slab in our DFT code, 2 runs (108 to 216 atoms): 93 to 255 s each on 16 vCPUs (AMD EPYC)."]}